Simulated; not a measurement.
{"formula": "La5AlSn2", "space_group": "I4/mcm", "property": "plasma frequency and Fermi velocity", "method": {"name": "r²SCAN", "program": "The DFT code and BoltzTraP2 26.3.1", "known_error": "In our tests on 28 metals, its plasma frequencies missed the measured ones by 13% in the median and were mostly too high, most of all in the magnets Fe and FeSn, at 1.7 and 2.6 times the measured."}, "notes": ["BoltzTraP2 interpolated the bands from 288 irreducible k-points. The sums over the Fermi surface are at 300 K, without spin–orbit coupling. The plasma frequency is Drude's, unscreened. All electrons are taken to have one mean free path λ, which isn't calculated. Correlations that make electrons heavier are left out.", "These are the figures of the magnetic order that is given, and can change much with that order."], "caution": "The crystal's structure or ground state is in some doubt; see the notes after the results.", "structure": {"cell": {"a": 8.568, "c": 14.2}, "sites": [["La", "4c", 0, 0, 0], ["La", "16l", 0.1727, 0.6727, 0.1535], ["Al", "4a", 0, 0, 0.25], ["Sn", "8h", 0.373, 0.873, 0]], "relaxed_in": "r²SCAN", "starting_structure": "a guess, made by putting other elements into a known structure and scaling its cell"}, "values": {"plasma_frequency_eV": 1.53, "rms_fermi_velocity_1e5_m_per_s": 2.07, "resistivity_times_mean_free_path_1e-16_ohm_m2": 47.6, "lowest_plasma_frequency_eV": 1.48, "highest_plasma_frequency_eV": 1.56, "resistivity_times_mean_free_path_along_best_axis_1e-16_ohm_m2": 46.2, "resistivity_times_mean_free_path_along_worst_axis_1e-16_ohm_m2": 50.4, "spin_polarisation_of_current_percent": 26}, "ground_state": {"method": "r²SCAN", "program": "dft", "energy_above_hull_meV_per_atom": 58, "magnetic_order": "ferromagnetic", "kind_of_order_is_decided_in_this_method": false}, "notes_on_the_results": {"notes": ["The plasma frequency is 1.56 eV in the ab plane and 1.48 along c, with a root mean square of 1.53.", "The resistivity times λ is 46.2 × 10⁻¹⁶ Ω m² in the ab plane and 50.4 along c, with a harmonic mean of 47.6.", "The mean plasma frequency is 1.22 eV for the majority spin and 0.93 eV for the minority spin, which add in squares. In these sums the two spins have 0.46 and 0.22 states per eV and atom, with root-mean-square velocities of 1.99 and 2.23 × 10⁵ m/s. With one relaxation time, the current's spin polarisation is 26%, in favour of the majority spin.", "The remaining notes are on the crystal's structure and ground state.", "The magnetic order is undecided, since the lowest states are too close to rank with confidence. DFT often gives a metal weak moments that the real one lacks, so this one's may not be real."]}, "run_times": {"this_property": ["r²SCAN single point with band energies, 7 runs (16 atoms, 200 k-points, spin-polarised): from 50 s (bands at 22 k-points) to 2.5 min (bands at 320 k-points) on 16 vCPUs, summing to 13 min.", "BoltzTraP2, band interpolation and Boltzmann transport, 4 runs (16 atoms): from 3 s (22 bands, 114 irreducible k-points) to 4 s (21 bands, 288 irreducible k-points) on 4 vCPUs (AMD EPYC), summing to 15 s.", "Together these used 3.4 vCPU-hours."]}}